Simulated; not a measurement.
{"material": "P6/mmm SrPd₅(10-10) on R-3m B₆O(10-11)", "family": "metals on semiconductors and insulators", "design": {"substrate": "B6O", "film": "SrPd5", "fit": 1}, "method": "One abrupt interface between two stoichiometric slabs in vacuum, at 0 K, with the film strained to the substrate. Indices are on the axes of each space group's standard setting. Each crystal was relaxed beforehand in r²SCAN+rVV10 in VASP. The learned potential PET-MAD ranked its faces and endings, and with D3 chose the arrangement, and but for magnetic metals and some other magnets set the film's thinning and inner displacements and each slab's far face, which DFT holds as they are. r²SCAN+rVV10 in our DFT code (PAW, 480 eV, dipole correction) relaxed up to 6 Å on each side of the interface, and the same atoms of each slab alone, for up to three pairs of endings. The values are those of the pair with the highest work of separation less the cost of its two cuts, which is the potential's less what the bare slabs gain in DFT. Band edges are those of the unstrained bulk crystals in HSE06, plus any spin–orbit shift from r²SCAN in VASP, lined up by the atoms' potentials in each slab's middle, and followed to the interface along any field there.", "check_against_measurements": {"summary": "The barriers were compared with published measurements on 249 pairs, whatever face was measured and with a pair's two barriers related by its measured gap, and were 0.45 eV off for electrons and 0.53 for holes (root mean square), with the largest misses on wide gaps. Their differences between two substrates under one metal beat predicting none, though for electrons only narrowly without the gaps of over 5 eV, but those between two metals on one substrate didn't: they were 0.44 eV off against 0.38, though 70% of those measured at 0.2 eV or more had the right sign. The works were compared with those of 62 pairs, mostly from liquid drops on ceramics or glass and then raised by 28% (the median by which the solid metals' calculated surface energies exceed their liquids' measured surface tensions), and were 0.76 J/m² too high on average, most of all on nitrides, SiC and diamond, and their differences were worse than predicting none (1.04 against 0.54 J/m²). The dipole is unchecked. Where two metals' barriers were calculated to differ by 0.65 eV or more, the measured difference was typically a third of that, so a ranking of metals is the calculation's, and may not hold in real contacts. The 25 electron barriers that were calculated at 0.6 eV or less, with 1.5 eV or more for holes, were 0.5 eV too low on average. About a fifth of the library was added after this comparison: most of its magnets, ordered alloys and semimetals, every crystal of over 24 atoms, and those with Pr, Nd or a noble gas. Eleven electron barriers with those metals, seven of them Cr's, were then 0.77 eV off, or 0.43 without Cr on BN, which was 2.2 eV too low. Three more were stopped unfinished.", "properties": {"electron barrier": {"bar": "missed, with an error in a change of substrate of 0.63 eV, against a bar of 0.40 and 1.31 for predicting no change", "least_change_taken_as_resolved": "0.65 eV"}, "hole barrier": {"bar": "missed, with an error in a change of substrate of 0.80 eV, against a bar of 0.40 and 1.71 for predicting no change", "least_change_taken_as_resolved": "0.8 eV"}}, "failed": {"a barrier's change between two metals on one substrate": "an error of 0.44 eV, against a bar of 0.40 and 0.38 for predicting no change", "work of separation": "an error in a change of 1.04 J/m², against a bar of 0.45 and 0.54 for predicting no change"}}, "known_limit": "Against measurements of liquid metals on crystals with a gap, this method's works of separation did worse than predicting no change. They are those of ideal, clean faces, and can be many times the measured ones, above all on diamond, SiC and nitrides.", "warnings": ["Nothing tests how far the two crystals would react in time, or whether this interface could be grown. Other faces, endings or oxygen contents can give very different values."], "caution": "Some of these results are doubtful; see the notes after them.", "substrate": {"formula": "B6O", "space_group": "R-3m", "lattice_lengths_A": [5.373, 5.373, 12.259], "face": "(10-11)", "cells_in_the_ending": 1, "outer_planes_before_relaxing": "B₂O, B₂ at 0.8 Å, B₄ at 1.6 Å, B₂ at 2.5 Å", "on_the_relaxed_bare_face": "each element's outermost atom lies at a depth of 0.0 Å for O and 0.3 Å for B", "hse06_gap_eV": 2.8, "r2scan_rvv10_gap_without_spin_orbit_coupling_eV": 2.11, "spin_orbit_coupling_included": false, "bare_ionisation_energy_eV": 6.79, "bare_electron_affinity_eV": 3.99}, "film": {"formula": "SrPd5", "space_group": "P6/mmm", "lattice_lengths_A": [5.387, 5.387, 4.39], "face": "(10-10)", "cells_in_the_ending": 1, "outer_planes_before_relaxing": "Pd, Pd₂ at 0.8 Å, Pd at 1.6 Å", "on_the_relaxed_bare_face": "each element's outermost atom lies at a depth of 0.0 Å for Pd and 2.9 Å for Sr", "note": "The lattice lengths are the unstrained crystal's, and the bare levels the strained film's.", "bare_work_function_eV": 5.34}, "fit": "2 cells of SrPd₅(10-10) on 2 of B₆O(10-11), with [1-210] along [1-210], in 47.0 Å² and 148 atoms; the film is strained by −0.3% and −0.4% in the plane and +0.5% along its normal", "values": {"electron_barrier_eV": 1.79, "hole_barrier_eV": 1.01, "work_of_separation_J_per_m2": 2.95, "shortest_distance_across_A": 2.18, "interface_dipole_eV": -0.44}, "standard_errors": {}, "definitions": {"electron_barrier_eV": "The substrate's conduction edge less the Fermi level.", "hole_barrier_eV": "The Fermi level less the substrate's valence edge.", "work_of_separation_J_per_m2": "The energy to part the interface into two relaxed slabs, with the film still strained.", "shortest_distance_across_A": "The shortest distance between an atom of the substrate and one of the film.", "interface_dipole_eV": "How far joining raises the film's levels against the substrate's, from where a common vacuum level puts them."}, "search": ["the learned potential PET-MAD, with D3's dispersion, relaxed 32 placings of 2 pairs of endings, and has a work of separation of 3.17 J/m² for this one", "B₆O ends, before relaxing and in one cell of its face, in B₂O, B₂ at 0.8 Å, B₄ at 1.6 Å, B₂ at 2.5 Å", "SrPd₅ ends, before relaxing and in one cell of its face, in Pd, Pd₂ at 0.8 Å, Pd at 1.6 Å"], "other_endings": ["in the same DFT with SrPd₅ ending in SrPd, Pd at 1.6 Å, Pd₂ at 2.3 Å, which ranks 0.18 J/m² behind: electron barrier 1.80 eV, hole barrier 1.00 eV, dipole −2.75 eV and work of separation 2.78 J/m², with a bare work function of 3.03 eV for SrPd₅ and Pd–B nearest across (its joined cell's furthest atom, of Pd, moved 0.58 Å; less sure, for a field in a slab and states deep in a bare slab's gap)"], "bonding": "shortest distance across 2.18 Å (Pd–O, the film's atom first); contacts within 1.17 times their covalent radii and 0.7 Å of both atoms' shortest: Pd–O 4.3 per nm² at 2.18 Å, Pd–B 17.0 per nm² at 2.27–2.29 Å", "structure": {"cell_A": [[-2.813, 4.577, 0.0], [-7.448, -4.577, 0.0], [0.0, 0.0, 43.2]], "symbols": "O B B B B B B B B B B B B O O B B B B B B B B B B B B O O B B B B B B B B B B B B O O B B B B B B B B B B B B O O B B B B B B B B B B B B O O B B B B B B B B B B B B O O B B B B B B B B B B B B O O B B B B B B B B B B B B O Sr Pd Pd Pd Pd Pd Sr Pd Pd Pd Pd Pd Sr Pd Pd Pd Pd Pd Sr Pd Pd Pd Pd Pd Sr Pd Pd Pd Pd Pd Sr Pd Pd Pd Pd Pd", "substrate_atoms": 112, "positions_from_the_learned_potential_A": [[-4.48, 0.4, 6.66], [-7.52, -1.47, 6.97], [-1.44, 2.27, 6.96], [-8.98, -0.62, 7.38], [-7.42, -3.16, 7.38], [-6.46, -1.87, 8.26], [-7.4, -0.34, 8.26], [-2.48, 2.68, 8.27], [-1.55, 1.15, 8.27], [-7.47, -3.1, 9.15], [-8.95, -0.69, 9.15], [-7.46, -1.43, 9.67], [-1.53, 2.21, 9.7], [-4.45, 0.42, 9.91], [-6.82, -1.04, 10.96], [-2.27, 1.76, 11.15], [-3.81, 0.81, 11.19], [-3.79, 2.48, 11.72], [-2.31, 0.08, 11.72], [-1.34, 1.28, 12.59], [-2.27, 2.8, 12.59], [-7.1, -3.32, 12.61], [-8.98, -0.26, 12.61], [-2.33, 0.06, 13.48], [-3.81, 2.47, 13.48], [-2.31, 1.73, 14.01], [-3.85, 0.79, 14.05], [-6.75, -1.0, 14.25], [-1.69, 2.12, 15.31], [-4.59, 0.33, 15.5], [-6.13, -0.61, 15.54], [-0.98, 1.06, 16.07], [-2.31, 3.23, 16.07], [-8.79, -0.14, 16.94], [-6.91, -3.2, 16.94], [-7.1, -0.17, 16.96], [-6.17, -1.68, 16.96], [-2.33, 3.22, 17.83], [-1.0, 1.04, 17.83], [-4.63, 0.31, 18.36], [-6.17, -0.64, 18.4], [-1.62, 2.16, 18.6], [-3.98, 0.68, 19.64], [-6.9, -1.09, 19.85], [-8.44, -2.03, 19.88], [-8.42, -0.35, 20.38], [-6.95, -2.75, 20.42], [-5.97, -1.54, 21.32], [-6.91, -0.03, 21.26], [-1.98, 3.0, 21.27], [-1.06, 1.49, 21.33], [-6.96, -2.77, 22.17], [-8.47, -0.31, 22.09], [-6.99, -1.04, 22.72], [-8.48, -1.96, 22.71], [-3.96, 0.69, 22.81], [-9.61, 0.4, 6.66], [-5.2, 3.11, 6.97], [-6.57, 2.27, 6.96], [-3.85, -0.62, 7.38], [-5.1, 1.42, 7.38], [-4.14, 2.71, 8.26], [-2.27, -0.34, 8.26], [-4.8, -1.9, 8.27], [-6.68, 1.15, 8.27], [-5.15, 1.48, 9.15], [-3.82, -0.69, 9.15], [-5.14, 3.15, 9.67], [-3.85, -2.36, 9.7], [-9.58, 0.42, 9.91], [-4.5, 3.54, 10.96], [-7.4, 1.76, 11.15], [-8.94, 0.81, 11.19], [-6.11, -2.1, 11.72], [-7.44, 0.08, 11.72], [-6.47, 1.28, 12.59], [-4.59, -1.78, 12.59], [-4.78, 1.26, 12.61], [-3.85, -0.26, 12.61], [-7.46, 0.06, 13.48], [-6.13, -2.11, 13.48], [-7.44, 1.73, 14.01], [-8.98, 0.79, 14.05], [-4.44, 3.58, 14.25], [-6.82, 2.12, 15.31], [-9.72, 0.33, 15.5], [-3.81, 3.96, 15.54], [-6.11, 1.06, 16.07], [-4.63, -1.35, 16.07], [-3.66, -0.14, 16.94], [-4.59, 1.38, 16.94], [-1.97, -0.17, 16.96], [-3.85, 2.9, 16.96], [-4.65, -1.36, 17.83], [-6.13, 1.04, 17.83], [-9.76, 0.31, 18.36], [-3.85, 3.94, 18.4], [-6.75, 2.16, 18.6], [-6.32, -3.86, 19.64], [-1.77, -1.09, 19.85], [-6.12, 2.55, 19.88], [-3.28, -0.38, 20.42], [-4.62, 1.8, 20.38], [-3.64, 3.01, 21.26], [-1.76, -0.05, 21.32], [-4.28, -1.61, 21.33], [-6.16, 1.46, 21.27], [-4.59, 1.74, 22.09], [-3.3, -0.38, 22.17], [-4.58, 3.39, 22.71], [-6.07, 2.47, 22.71], [-6.3, -3.84, 22.81], [-2.79, 3.02, 36.4], [-3.25, -0.42, 36.54], [-1.39, 0.73, 34.98], [-3.95, 0.73, 34.21], [-5.36, 3.01, 34.21], [-2.79, 3.02, 33.39], [-1.38, 0.73, 31.86], [-4.66, 1.87, 31.87], [-2.8, 3.02, 30.32], [-2.55, -1.56, 29.54], [-3.95, 0.73, 29.54], [-1.39, 0.73, 28.73], [-2.79, 3.02, 27.19], [-3.24, -0.45, 27.21], [-1.38, 0.72, 25.62], [-3.99, 0.8, 25.04], [-2.6, -1.47, 24.77], [-2.8, 3.02, 24.05], [-6.52, 0.73, 36.4], [-6.97, -2.71, 36.54], [-5.11, -1.56, 34.98], [-7.68, -1.56, 34.21], [-9.08, 0.72, 34.21], [-6.52, 0.73, 33.39], [-5.11, -1.56, 31.86], [-8.38, -0.42, 31.87], [-6.52, 0.73, 30.32], [-6.27, -3.85, 29.54], [-7.68, -1.56, 29.54], [-5.11, -1.56, 28.74], [-6.52, 0.73, 27.19], [-6.98, -2.68, 27.21], [-5.11, -1.56, 25.6], [-7.62, -1.66, 24.76], [-9.04, 0.66, 25.04], [-6.52, 0.72, 24.06]], "relaxed_positions_A": [[-4.48, 0.4, 6.66], [-7.52, -1.47, 6.97], [-1.44, 2.27, 6.96], [-8.98, -0.62, 7.38], [-7.42, -3.16, 7.38], [-6.46, -1.87, 8.26], [-7.4, -0.34, 8.26], [-2.48, 2.68, 8.27], [-1.55, 1.15, 8.27], [-7.47, -3.1, 9.15], [-8.95, -0.69, 9.15], [-7.46, -1.43, 9.67], [-1.53, 2.21, 9.7], [-4.45, 0.42, 9.91], [-6.82, -1.04, 10.96], [-2.27, 1.76, 11.15], [-3.81, 0.81, 11.19], [-3.79, 2.48, 11.72], [-2.31, 0.08, 11.72], [-1.34, 1.28, 12.59], [-2.27, 2.8, 12.59], [-7.1, -3.32, 12.61], [-8.98, -0.26, 12.61], [-2.33, 0.06, 13.48], [-3.81, 2.47, 13.48], [-2.31, 1.73, 14.01], [-3.85, 0.79, 14.05], [-6.75, -1.0, 14.25], [-1.69, 2.12, 15.31], [-4.59, 0.33, 15.5], [-6.13, -0.61, 15.54], [-0.98, 1.06, 16.07], [-2.31, 3.23, 16.07], [-8.79, -0.14, 16.94], [-6.91, -3.2, 16.94], [-7.1, -0.17, 16.96], [-6.17, -1.68, 16.96], [-2.33, 3.22, 17.83], [-1.0, 1.04, 17.83], [-4.63, 0.31, 18.36], [-6.17, -0.64, 18.4], [-1.62, 2.16, 18.6], [-3.99, 0.69, 19.64], [-6.9, -1.09, 19.85], [-8.45, -2.04, 19.89], [-8.43, -0.36, 20.39], [-6.95, -2.77, 20.43], [-5.98, -1.56, 21.33], [-6.91, -0.04, 21.28], [-1.97, 3.0, 21.29], [-1.05, 1.48, 21.34], [-6.95, -2.79, 22.19], [-8.46, -0.32, 22.11], [-6.98, -1.07, 22.73], [-8.47, -1.98, 22.72], [-3.96, 0.71, 22.85], [-9.61, 0.4, 6.66], [-5.2, 3.11, 6.97], [-6.57, 2.27, 6.96], [-3.85, -0.62, 7.38], [-5.1, 1.42, 7.38], [-4.14, 2.71, 8.26], [-2.27, -0.34, 8.26], [-4.8, -1.9, 8.27], [-6.68, 1.15, 8.27], [-5.15, 1.48, 9.15], [-3.82, -0.69, 9.15], [-5.14, 3.15, 9.67], [-3.85, -2.36, 9.7], [-9.58, 0.42, 9.91], [-4.5, 3.54, 10.96], [-7.4, 1.76, 11.15], [-8.94, 0.81, 11.19], [-6.11, -2.1, 11.72], [-7.44, 0.08, 11.72], [-6.47, 1.28, 12.59], [-4.59, -1.78, 12.59], [-4.78, 1.26, 12.61], [-3.85, -0.26, 12.61], [-7.46, 0.06, 13.48], [-6.13, -2.11, 13.48], [-7.44, 1.73, 14.01], [-8.98, 0.79, 14.05], [-4.44, 3.58, 14.25], [-6.82, 2.12, 15.31], [-9.72, 0.33, 15.5], [-3.81, 3.96, 15.54], [-6.11, 1.06, 16.07], [-4.63, -1.35, 16.07], [-3.66, -0.14, 16.94], [-4.59, 1.38, 16.94], [-1.97, -0.17, 16.96], [-3.85, 2.9, 16.96], [-4.65, -1.36, 17.83], [-6.13, 1.04, 17.83], [-9.76, 0.31, 18.36], [-3.85, 3.94, 18.4], [-6.75, 2.16, 18.6], [-6.32, -3.87, 19.64], [-1.77, -1.09, 19.85], [-6.13, 2.54, 19.89], [-3.29, -0.37, 20.43], [-4.62, 1.8, 20.39], [-3.65, 3.01, 21.28], [-1.77, -0.05, 21.33], [-4.28, -1.6, 21.34], [-6.16, 1.47, 21.29], [-4.61, 1.75, 22.11], [-3.31, -0.37, 22.19], [-4.6, 3.41, 22.73], [-6.08, 2.5, 22.72], [-6.29, -3.86, 22.85], [-2.79, 3.01, 36.41], [-3.24, -0.42, 36.55], [-1.38, 0.73, 34.99], [-3.95, 0.73, 34.22], [-5.35, 3.01, 34.22], [-2.79, 3.01, 33.4], [-1.38, 0.73, 31.87], [-4.65, 1.87, 31.88], [-2.79, 3.01, 30.33], [-2.54, -1.56, 29.55], [-3.95, 0.73, 29.55], [-1.39, 0.73, 28.76], [-2.79, 3.01, 27.2], [-3.26, -0.41, 27.24], [-1.38, 0.72, 25.64], [-3.97, 0.77, 25.03], [-2.58, -1.51, 24.83], [-2.8, 3.01, 24.06], [-6.51, 0.73, 36.41], [-6.97, -2.71, 36.55], [-5.11, -1.56, 34.99], [-7.67, -1.56, 34.22], [-9.08, 0.72, 34.22], [-6.51, 0.73, 33.4], [-5.1, -1.56, 31.87], [-8.38, -0.42, 31.88], [-6.52, 0.73, 30.33], [-6.27, -3.85, 29.55], [-7.68, -1.56, 29.55], [-5.11, -1.56, 28.76], [-6.52, 0.73, 27.2], [-6.96, -2.71, 27.24], [-5.11, -1.56, 25.62], [-7.65, -1.62, 24.83], [-9.06, 0.69, 25.03], [-6.52, 0.72, 24.06]], "largest_force_eV_per_A": 0.022}, "notes_on_the_results": {"warnings": ["The slab of B₆O carries a field, by which its levels are put 0.14 eV higher at the interface than in its middle. The values are less sure for that.", "Alone, the slab of B₆O has states deep in its gap, as a face that isn't fully reconstructed does. Its bare levels, the dipole and the work may therefore be far from a real surface's, and so may the line-up where the crystals hardly bond."]}, "run_times": ["structure search with the learned potential PET-MAD and D3 (148 atoms): 528 s on 16 vCPUs (AMD EPYC).", "r²SCAN+rVV10 potentials and edges of a bulk crystal in our DFT code (14 atoms): 4 s on 16 vCPUs (AMD EPYC).", "HSE06 band edges of a bulk crystal in our DFT code (14 atoms): 8 s on 16 vCPUs (Intel Xeon).", "r²SCAN+rVV10 relaxation of a slab in our DFT code, 5 runs (36 to 148 atoms): 32 to 696 s each on 16 vCPUs (AMD EPYC, Intel Xeon).", "r²SCAN+rVV10 single point of a slab in our DFT code, 5 runs (36 to 148 atoms): 25 to 274 s each on 16 vCPUs (AMD EPYC)."]}